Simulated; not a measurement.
{"capacitor": "A film of wurtzite AlN (0001), 8 cation planes thick, at the polar bulk's lattice, between N-ended TiN(111) electrodes", "model": "It's a periodic stack at 0 K, which starts as one domain with abrupt, coherent interfaces, though the search may move their outermost anions. One slab of the electrode joins the film's top to the next image's bottom, which shorts the capacitor. The cell's area is 8.3 Å², each plane has 1 of the film's cations, and the electrodes are strained onto it. Unless a change is named, the film starts stoichiometric, in whole bilayers. Polarisation is counted from the flat, layered form's, so it points to the metal-polar face.", "method": "Plane-wave PAW DFT in VASP 6.6.1 at 520 eV, with 16 irreducible k-points, Gaussian smearing of 0.15 eV and no spin. For each face the learned potential PET-MAD proposed structures, from a basin-hopping search of the registry and the outermost atoms' places, at one orientation of the electrode. Where it found several low ones, they were ranked by three DFT steps each, in a film of 6 cation planes whose middle was held as in the bulk. The whole stack's atoms and its third cell vector were then relaxed in r²SCAN+rVV10, with PET-MAD proposing the steps. Every other method is a single point on that structure. A barrier is the distance from the Fermi level to the film's band edge, extrapolated to its outermost cations along the straight line of the electrostatic potential at its middle's atoms, whose slope is the field. In a polar (001) fluorite that line is fitted with a tail from each face, which falls to 31% a plane, so its field is the one that the middle would have without the faces' distortions. r²SCAN+rVV10's edges are those of a crystal that repeats the film's middle, on a Γ-centred mesh and without spin–orbit coupling. Each other method's edges are those, moved by its difference from r²SCAN+rVV10 in the bulk. r²SCAN+rVV10, PBEsol, LDA and RPBE, whose gaps are too small, are each self-consistent in the whole stack, as is TASK, whose gap is wider. The values with HSE06's edges keep r²SCAN+rVV10's potential and Fermi level in the stack. Here HSE06 is also self-consistent in the whole stack, electrode included, on a coarser mesh of 6 irreducible k-points. Its difference from r²SCAN+rVV10 on that mesh is added to r²SCAN+rVV10's values on the usual one. A hybrid isn't reliable in metals, so neither HSE06 value is a reference for the other. As a second code, Quantum ESPRESSO 7.5 repeats PBEsol on the same structure and k-points, with PseudoDojo's norm-conserving pseudopotentials at 84 Ry.", "known_errors": "These ideal interfaces miss our marks against measured ones, which are rough, oxidised and full of defects. Our 52 barriers with HSE06's edges are a mean of 0.6 eV (28%) off, counting three that we couldn't calculate as wholly wrong, and their changes between electrodes 0.47 eV (94%), with 71% of signs right. In GaN the Fermi level always came out too near the valence band, by up to 1.2 eV. In our own tests, HSE06 in the whole stack differed from its edges alone by a mean of 0.15 eV, and by up to 0.7 (25%). An electrode twice as thick moved two stacks' barriers by up to 0.07 eV (3%), and Quantum ESPRESSO matched VASP's PBEsol barriers to a mean of 0.01 eV (under 1%). Faces of nearly the same energy can have very different barriers, and the search can miss a lower one. Between HfO₂, Hf₀.₅Zr₀.₅O₂ and ZrO₂ on one electrode, beyond the usual shift between those films, 30% of the barriers differed by over 0.25 eV (14% of their mean), and the worst by 2.5 eV, which can reverse the change on switching. So such a difference may come from the face that was found, and not from the film or electrode.", "numerical_checks": "The relaxation took 4 DFT points, and left a largest force of 0.019 eV/Å. A single point with spin ended with no moment over 0.05 µB. A finer k-mesh moves PBEsol's barriers by up to 0.102 eV (2.4% of its gap), and the voltage across the film from 0.365 to 0.440 V (by 20%).", "doubts": ["Some of these results are doubtful; see the notes after them."], "the_film's_bulk": {"lattice": "stress-free", "atoms_in_its_cell": 4, "that_cell's_r²SCAN+rVV10_edges_A": [3.101, 3.101, 4.968], "angles_deg": [90.0, 90.0, 120.0], "gaps_eV": {"r²SCAN+rVV10": 4.93, "PBEsol": 4.22, "LDA": 4.32, "RPBE": 4.34, "TASK": 6.01, "HSE06": 5.67}, "the_polar_phase's_r²SCAN+rVV10_polarisation_across_the_film_uC_per_cm2": 135.2, "its_PBEsol_optical_permittivity": 4.7}, "the_electrodes": {"crystal": "rock-salt TiN", "face": "N-ended TiN(111)", "r²SCAN+rVV10_bulk_a_b_c_A": [4.222, 4.222, 4.222], "principal_strains_to_fit_the_film_percent": [3.9, 3.9], "atomic_planes": 11, "atoms_in_its_first_plane": {"N": 1}}, "outcome_polarised_upwards": "It stays polar, with 101% of the bulk's polarisation across its middle.", "barriers_at_the_bottom_and_top_eV": {"HSE06's edges on r²SCAN+rVV10's line-up": {"for_electrons": [2.83, 3.23], "for_holes": [2.85, 2.45]}, "r²SCAN+rVV10": {"for_electrons": [2.73, 3.14], "for_holes": [2.21, 1.8]}, "PBEsol": {"for_electrons": [2.38, 2.74], "for_holes": [1.85, 1.49]}, "LDA": {"for_electrons": [2.52, 2.87], "for_holes": [1.82, 1.46]}, "RPBE": {"for_electrons": [2.4, 2.78], "for_holes": [1.95, 1.57]}, "TASK": {"for_electrons": [3.39, 3.9], "for_holes": [2.63, 2.12]}, "HSE06 in the whole stack": {"for_electrons": [2.75, 3.23], "for_holes": [2.93, 2.45]}, "PBEsol in Quantum ESPRESSO": {"for_electrons": [2.35, 2.72], "for_holes": [1.87, 1.5]}}, "upward_field_in_the_film_MV_per_cm": {"r²SCAN+rVV10": 2.3, "PBEsol": 2.1, "LDA": 2.1, "RPBE": 2.2, "TASK": 3.0, "HSE06 in the whole stack": 2.8, "PBEsol in Quantum ESPRESSO": 2.1}, "barriers_on_the_coarser_mesh_eV": {"r²SCAN+rVV10": {"for_electrons": [2.17, 3.02], "for_holes": [2.77, 1.92]}, "HSE06": {"for_electrons": [2.19, 3.11], "for_holes": [3.5, 2.57]}}, "notes_on_the_results": {"doubts": ["In this stack, the bottom electrode's plane 2, counted from the film, slid over the next by 1.8 Å, out of its crystal's stacking.", "In this stack, a finer k-mesh moves PBEsol's barriers by up to 0.102 eV (2.4% of its gap), and the voltage across the film from 0.365 to 0.440 V (by 20%).", "The coarser k-mesh moves r²SCAN+rVV10's barriers by up to 0.56 eV (11% of its gap), so HSE06's difference from it there may not carry over to the usual one."]}, "run_times": ["search for an interface's structure with the learned potential PET-MAD, 2 runs (19 atoms): 97 to 136 s each on 32 vCPUs (AMD EPYC).", "first relaxation of a capacitor with the learned potential PET-MAD, 3 runs (23 to 27 atoms): 12 to 19 s each on 8 vCPUs (AMD EPYC, Intel Xeon).", "PBEsol single points of a capacitor, and of a crystal that repeats its film's middle, in Quantum ESPRESSO (27 atoms): 179 s on 32 vCPUs (AMD EPYC)."]}